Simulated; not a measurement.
{"series": "Guests on N's site in YAl3N4 (Cm)", "what_changes": "the guest", "about": "These values are gathered from the members' own records, and the series may have further members that aren't given here. A pair of members is compared in the methods that have both. The methods disagree on it if two put it in opposite orders, each by more than any stated margin, and it's otherwise too close to tell if one is within that margin. Signs are counted likewise. A percentage is null where the mean size is within the margin. Agreement between methods doesn't show that they're right.", "quantities": [{"quantity": "the donor level, at which it stops being positive, in eV below the conduction-band bottom", "methods_and_checks": ["Each member is one guest atom in a supercell at one k-point, corrected for the cell's size, and usually by a larger cell in r²SCAN, which in narrow gaps has four. With VASP its structures were searched for in PBEsol and relaxed in r²SCAN, with rVV10 where that is named. The hybrids HSE06 and DD-RSH-CAM, in our DFT code, start mainly from those and from each other's, and r²SCAN's levels are set against HSE06's band edges, so the three aren't independent. Spin–orbit coupling is left out. Where an element has several sites, members may be on different ones. A value that isn't settled is left out, and the members' own records have further doubts. On 104 measured levels r²SCAN was 14% of the gap off on average, which passed our mark. It missed on 3d metals on a site and in Ge. On 105 measured levels HSE06 was 13% of the gap off on average, which passed our mark. It missed on 3d metals on a site, on interstitials and in Ge. On 98 measured levels DD-RSH-CAM was 16% of the gap off on average, which passed our mark. It missed on 3d metals on a site, on interstitials, in Ge, on single acceptors, on interstitial hydrogen and on 3d metals. The tests of the method as it's run here weren't blind: the calculation, and our rules for which values count, were refined after results on those cases had been seen, though nothing was fitted to them. In earlier blind tests against measurement, all three passed our mark on hydrogen and missed it on single donors, and r²SCAN passed it on 3d metals and missed it on single acceptors. A level in the gap is never negative, so the tally of signs says nothing here."], "members": [{"member": "H", "r²SCAN": 1.15, "HSE06": 1.31, "DD-RSH-CAM": 1.4}, {"member": "B", "note": "It was also given starting structures that our other runs suggested, which other members may have lacked.", "r²SCAN": 1.08, "HSE06": 1.19, "DD-RSH-CAM": 1.24}, {"member": "O", "note": "It is (+1/−1) in DD-RSH-CAM. It isn't settled in r²SCAN and HSE06.", "DD-RSH-CAM": 0.34}, {"member": "P", "note": "None is counted, though there may be one, in r²SCAN. It isn't settled in HSE06 and DD-RSH-CAM."}, {"member": "S", "note": "A hydrogen-like model gives it in each method.", "r²SCAN": 0.04, "HSE06": 0.04, "DD-RSH-CAM": 0.04}, {"member": "Cl", "note": "It is (+2/0) in DD-RSH-CAM. None is counted, though there may be one, in r²SCAN. It isn't settled in HSE06.", "DD-RSH-CAM": 0.09}, {"member": "As", "note": "It is (+2/0) in HSE06 and DD-RSH-CAM.", "r²SCAN": 2.78, "HSE06": 2.89, "DD-RSH-CAM": 3.04}, {"member": "Se", "note": "A spread carrier makes it less sure in DD-RSH-CAM. It isn't settled in r²SCAN and HSE06. It was also given starting structures that our other runs suggested, which other members may have lacked.", "DD-RSH-CAM": 0.2}, {"member": "Br", "note": "It is (+2/0) in HSE06. A spread carrier makes it less sure in DD-RSH-CAM. None is counted, though there may be one, in r²SCAN. It was also given starting structures that our other runs suggested, which other members may have lacked.", "HSE06": 0.25, "DD-RSH-CAM": 0.43}], "agreement": {"margin": 0.05, "all methods": {"on_each_member's_sign": {"agree": 4, "disagree": 0, "too_close_to_tell": 1}, "on_each_pair's_order": {"agree": 10, "disagree": 0}}, "HSE06 against DD-RSH-CAM": {"on_each_member's_sign": {"agree": 4, "disagree": 0, "too_close_to_tell": 1}, "on_each_pair's_order": {"agree": 10, "disagree": 0}, "mean_difference": -0.094, "mean_absolute_difference_as_percent_of_the_mean_size": 7.6, "mean_absolute_difference_in_changes_between_members_as_percent_of_their_mean_size": 6.6}, "r²SCAN against DD-RSH-CAM": {"on_each_member's_sign": {"agree": 3, "disagree": 0, "too_close_to_tell": 1}, "on_each_pair's_order": {"agree": 6, "disagree": 0}, "mean_difference": -0.168, "mean_absolute_difference_as_percent_of_the_mean_size": 11.7, "mean_absolute_difference_in_changes_between_members_as_percent_of_their_mean_size": 9.5}}}, {"quantity": "the acceptor level, at which it turns negative, in eV above the valence-band top", "methods_and_checks": ["Each member is one guest atom in a supercell at one k-point, corrected for the cell's size, and usually by a larger cell in r²SCAN, which in narrow gaps has four. With VASP its structures were searched for in PBEsol and relaxed in r²SCAN, with rVV10 where that is named. The hybrids HSE06 and DD-RSH-CAM, in our DFT code, start mainly from those and from each other's, and r²SCAN's levels are set against HSE06's band edges, so the three aren't independent. Spin–orbit coupling is left out. Where an element has several sites, members may be on different ones. A value that isn't settled is left out, and the members' own records have further doubts. On 104 measured levels r²SCAN was 14% of the gap off on average, which passed our mark. It missed on 3d metals on a site and in Ge. On 105 measured levels HSE06 was 13% of the gap off on average, which passed our mark. It missed on 3d metals on a site, on interstitials and in Ge. On 98 measured levels DD-RSH-CAM was 16% of the gap off on average, which passed our mark. It missed on 3d metals on a site, on interstitials, in Ge, on single acceptors, on interstitial hydrogen and on 3d metals. The tests of the method as it's run here weren't blind: the calculation, and our rules for which values count, were refined after results on those cases had been seen, though nothing was fitted to them. In earlier blind tests against measurement, all three passed our mark on hydrogen and missed it on single donors, and r²SCAN passed it on 3d metals and missed it on single acceptors. A level in the gap is never negative, so the tally of signs says nothing here."], "members": [{"member": "H", "note": "None was found in each method."}, {"member": "B", "note": "It was also given starting structures that our other runs suggested, which other members may have lacked.", "r²SCAN": 3.53, "HSE06": 3.55, "DD-RSH-CAM": 4.04}, {"member": "C", "r²SCAN": 2.25, "HSE06": 2.11, "DD-RSH-CAM": 2.63}, {"member": "O", "note": "It is (+1/−1) in DD-RSH-CAM. None is counted, though there may be one, in r²SCAN. It isn't settled in HSE06.", "DD-RSH-CAM": 3.91}, {"member": "Si", "r²SCAN": 2.12, "HSE06": 2.01, "DD-RSH-CAM": 2.48}, {"member": "P", "note": "None is counted, though there may be one, in r²SCAN. It isn't settled in HSE06 and DD-RSH-CAM."}, {"member": "S", "note": "None was found in each method."}, {"member": "Cl", "note": "None is counted, though there may be one, in r²SCAN and DD-RSH-CAM. It isn't settled in HSE06."}, {"member": "As", "note": "None is counted, though there may be one, in each method."}, {"member": "Se", "note": "A spread carrier makes it less sure in DD-RSH-CAM. None is counted, though there may be one, in r²SCAN and HSE06. It was also given starting structures that our other runs suggested, which other members may have lacked.", "DD-RSH-CAM": 4.14}, {"member": "Br", "note": "None is counted, though there may be one, in each method. It was also given starting structures that our other runs suggested, which other members may have lacked."}], "agreement": {"margin": 0.05, "all methods": {"on_each_member's_sign": {"agree": 3, "disagree": 0}, "on_each_pair's_order": {"agree": 3, "disagree": 0}}, "r²SCAN against DD-RSH-CAM": {"on_each_member's_sign": {"agree": 3, "disagree": 0}, "on_each_pair's_order": {"agree": 3, "disagree": 0}, "mean_difference": -0.417, "mean_absolute_difference_as_percent_of_the_mean_size": 13.7, "mean_absolute_difference_in_changes_between_members_as_percent_of_their_mean_size": 9.6}, "HSE06 against DD-RSH-CAM": {"on_each_member's_sign": {"agree": 3, "disagree": 0}, "on_each_pair's_order": {"agree": 3, "disagree": 0}, "mean_difference": -0.493, "mean_absolute_difference_as_percent_of_the_mean_size": 16.2, "mean_absolute_difference_in_changes_between_members_as_percent_of_their_mean_size": 3.2}}}, {"quantity": "formation energy from the elements at 0 K, with the Fermi level in mid-gap, in eV", "methods_and_checks": ["The guest comes from its element at 0 K, and any atom that it replaces returns to its own, so no compound limits their chemical potentials. The Fermi level is in the middle of HSE06's gap, and each method has its own lowest charge there. The elements have r²SCAN's structures and magnetic orders in each method, but for weak moments and moves worth under 0.05 eV, and any change that r²SCAN found in a larger supercell is added in each. Unless it's noted otherwise, the r²SCAN and rev-vdW-DF2 values are VASP's, shifted by our DFT code's difference from it on single points in r²SCAN. The HSE06 value comes from the same code and supercells as its levels, with no dispersion forces. The rev-vdW-DF2 value comes from single points in VASP on r²SCAN's structures and spins, at each charge within 0.5 eV of the lowest in r²SCAN. HSE06's and rev-vdW-DF2's formation energies haven't been checked against measurements."], "members": [{"member": "H", "r²SCAN": 1.87, "HSE06": 1.86, "rev-vdW-DF2": 1.93}, {"member": "B", "note": "It was also given starting structures that our other runs suggested, which other members may have lacked.", "r²SCAN": 3.36, "HSE06": 3.25, "rev-vdW-DF2": 3.45}, {"member": "O", "r²SCAN": -3.69, "HSE06": -3.61, "rev-vdW-DF2": -3.57}, {"member": "F", "r²SCAN": -2.9, "HSE06": -2.99, "rev-vdW-DF2": -2.38}, {"member": "P", "r²SCAN": 0.81, "HSE06": 0.51, "rev-vdW-DF2": 1.04}, {"member": "S", "r²SCAN": -1.18, "HSE06": -1.4, "rev-vdW-DF2": -0.8}, {"member": "Cl", "r²SCAN": -0.73, "HSE06": -0.81, "rev-vdW-DF2": -0.35}, {"member": "As", "r²SCAN": 1.33, "HSE06": 0.96, "rev-vdW-DF2": 1.86}, {"member": "Se", "note": "It was also given starting structures that our other runs suggested, which other members may have lacked.", "r²SCAN": -0.5, "HSE06": -0.78, "rev-vdW-DF2": -0.03}, {"member": "Br", "note": "It was also given starting structures that our other runs suggested, which other members may have lacked.", "r²SCAN": 0.23, "HSE06": -0.02, "rev-vdW-DF2": 0.7}], "agreement": {"margin": 0.1, "all methods": {"on_each_member's_sign": {"agree": 8, "disagree": 0, "too_close_to_tell": 2}, "on_each_pair's_order": {"agree": 43, "disagree": 0, "too_close_to_tell": 2}}, "HSE06 against r²SCAN": {"on_each_member's_sign": {"agree": 9, "disagree": 0, "too_close_to_tell": 1}, "on_each_pair's_order": {"agree": 44, "disagree": 0, "too_close_to_tell": 1}, "mean_difference": -0.163, "mean_absolute_difference_as_percent_of_the_mean_size": 10.8, "mean_absolute_difference_in_changes_between_members_as_percent_of_their_mean_size": 6.7}, "rev-vdW-DF2 against r²SCAN": {"on_each_member's_sign": {"agree": 9, "disagree": 0, "too_close_to_tell": 1}, "on_each_pair's_order": {"agree": 44, "disagree": 0, "too_close_to_tell": 1}, "mean_difference": 0.325, "mean_absolute_difference_as_percent_of_the_mean_size": 19.6, "mean_absolute_difference_in_changes_between_members_as_percent_of_their_mean_size": 8.5}}}, {"quantity": "its charge with the Fermi level in mid-gap", "methods_and_checks": ["Each member is one guest atom in a supercell at one k-point, corrected for the cell's size, and usually by a larger cell in r²SCAN, which in narrow gaps has four. With VASP its structures were searched for in PBEsol and relaxed in r²SCAN, with rVV10 where that is named. The hybrids HSE06 and DD-RSH-CAM, in our DFT code, start mainly from those and from each other's, and r²SCAN's levels are set against HSE06's band edges, so the three aren't independent. Spin–orbit coupling is left out. Where an element has several sites, members may be on different ones. A value that isn't settled is left out, and the members' own records have further doubts. On 104 measured levels r²SCAN was 14% of the gap off on average, which passed our mark. It missed on 3d metals on a site and in Ge. On 105 measured levels HSE06 was 13% of the gap off on average, which passed our mark. It missed on 3d metals on a site, on interstitials and in Ge. On 98 measured levels DD-RSH-CAM was 16% of the gap off on average, which passed our mark. It missed on 3d metals on a site, on interstitials, in Ge, on single acceptors, on interstitial hydrogen and on 3d metals. The tests of the method as it's run here weren't blind: the calculation, and our rules for which values count, were refined after results on those cases had been seen, though nothing was fitted to them. In earlier blind tests against measurement, all three passed our mark on hydrogen and missed it on single donors, and r²SCAN passed it on 3d metals and missed it on single acceptors. In the tallies, a charge of 0 or two equal charges count as too close to tell."], "members": [{"member": "H", "r²SCAN": 2.0, "HSE06": 2.0, "DD-RSH-CAM": 2.0}, {"member": "B", "note": "It was also given starting structures that our other runs suggested, which other members may have lacked.", "r²SCAN": 2.0, "HSE06": 2.0, "DD-RSH-CAM": 2.0}, {"member": "O", "r²SCAN": 1.0, "HSE06": 1.0, "DD-RSH-CAM": 1.0}, {"member": "F", "r²SCAN": 2.0, "HSE06": 2.0, "DD-RSH-CAM": 2.0}, {"member": "P", "r²SCAN": 0.0, "HSE06": 0.0}, {"member": "S", "r²SCAN": 1.0, "HSE06": 1.0, "DD-RSH-CAM": 1.0}, {"member": "Cl", "r²SCAN": 2.0, "HSE06": 2.0, "DD-RSH-CAM": 2.0}, {"member": "As", "r²SCAN": 0.0, "HSE06": 0.0, "DD-RSH-CAM": 0.0}, {"member": "Se", "note": "It was also given starting structures that our other runs suggested, which other members may have lacked.", "r²SCAN": 1.0, "HSE06": 1.0, "DD-RSH-CAM": 1.0}, {"member": "Br", "note": "It was also given starting structures that our other runs suggested, which other members may have lacked.", "r²SCAN": 2.0, "HSE06": 2.0, "DD-RSH-CAM": 2.0}], "agreement": {"all methods": {"on_each_member's_sign": {"agree": 8, "disagree": 0, "too_close_to_tell": 2}, "on_each_pair's_order": {"agree": 31, "disagree": 0, "too_close_to_tell": 14}}, "HSE06 against r²SCAN": {"on_each_member's_sign": {"agree": 8, "disagree": 0, "too_close_to_tell": 2}, "on_each_pair's_order": {"agree": 31, "disagree": 0, "too_close_to_tell": 14}, "mean_difference": 0.0, "mean_absolute_difference_as_percent_of_the_mean_size": 0.0, "mean_absolute_difference_in_changes_between_members_as_percent_of_their_mean_size": 0.0}, "DD-RSH-CAM against r²SCAN": {"on_each_member's_sign": {"agree": 8, "disagree": 0, "too_close_to_tell": 1}, "on_each_pair's_order": {"agree": 23, "disagree": 0, "too_close_to_tell": 13}, "mean_difference": 0.0, "mean_absolute_difference_as_percent_of_the_mean_size": 0.0, "mean_absolute_difference_in_changes_between_members_as_percent_of_their_mean_size": 0.0}}}, {"quantity": "the distance from the guest to its nearest atom at that charge, in Å", "methods_and_checks": ["It is VASP's, in the first supercell, after a search in PBEsol, and wasn't checked against measurement. Each functional relaxes from the last one's structure, and stops once it's predicted to gain under 8 meV more (16 in r²SCAN, after its first step), so distances may be a few hundredths of an Å off its own minimum, or still the last one's."], "members": [{"member": "H", "r²SCAN": 1.81}, {"member": "B", "note": "It was also given starting structures that our other runs suggested, which other members may have lacked.", "r²SCAN": 1.32}, {"member": "O", "r²SCAN": 1.87}, {"member": "F", "r²SCAN": 1.96}, {"member": "P", "r²SCAN": 2.34}, {"member": "S", "r²SCAN": 2.32}, {"member": "Cl", "r²SCAN": 2.4}, {"member": "As", "r²SCAN": 2.4}, {"member": "Se", "note": "It was also given starting structures that our other runs suggested, which other members may have lacked.", "r²SCAN": 2.4}, {"member": "Br", "note": "It was also given starting structures that our other runs suggested, which other members may have lacked.", "r²SCAN": 2.48}]}]}